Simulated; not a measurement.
{"series": "The cleavage of wurtzite crystals on (1 0 -1 0), with H between sites, 1 in 1 cell", "what_changes": "the crystal", "about": "These values are gathered from the members' own records, and the series may have further members that aren't given here. A pair of members is compared in the methods that have both. The methods disagree on it if two put it in opposite orders, each by more than any stated margin, and it's otherwise too close to tell if one is within that margin. Signs are counted likewise. A percentage is null where the mean size is within the margin. Agreement between methods doesn't show that they're right.", "quantities": [{"quantity": "the change in the relaxed work of separation, in eV for each guest", "methods_and_checks": ["The work of separation is the energy to part the crystal at a cut, per unit area, and so is the sum of the two new faces' energies. The rigid one moves the two sides apart with no atom relaxed, and the traction is its slope with the opening. The relaxed work's change for each guest is the guest's energy on the new face less that in the crystal, which is the segregation energy in Rice and Wang's theory of embrittlement. A negative one weakens the crystal. The number of guests is fixed, as in a fast fracture, and every cell is neutral. r²SCAN relaxed a member in VASP 6.6.1 (a patched build), and any other functional is a single point on its structures, strained to its own lattice but for HSE06 and r²SCAN+rVV10. Values of this sort haven't been checked against measurements."], "members": [{"member": "AlN", "note": "The clean slab's relaxation reaches its held middle, whose bonds changed by up to 1.5% and whose forces reach 0.5 eV/Å. So a thicker slab may give a lower work.", "r2SCAN": -3.08, "PBEsol": -2.85, "r2SCAN+rVV10": -3.07, "HSE06": -3.18}, {"member": "GaN", "r2SCAN": -2.76, "PBEsol": -2.55, "r2SCAN+rVV10": -2.8, "HSE06": -2.83}], "agreement": {"margin": 0.03, "all methods": {"on_each_member's_sign": {"agree": 2, "disagree": 0}, "on_each_pair's_order": {"agree": 1, "disagree": 0}}, "PBEsol against r2SCAN": {"on_each_member's_sign": {"agree": 2, "disagree": 0}, "on_each_pair's_order": {"agree": 1, "disagree": 0}, "mean_difference": 0.22, "mean_absolute_difference_as_percent_of_the_mean_size": 7.5, "mean_absolute_difference_in_changes_between_members_as_percent_of_their_mean_size": 6.2}, "r2SCAN+rVV10 against r2SCAN": {"on_each_member's_sign": {"agree": 2, "disagree": 0}, "on_each_pair's_order": {"agree": 1, "disagree": 0}, "mean_difference": -0.015, "mean_absolute_difference_as_percent_of_the_mean_size": 0.9, "mean_absolute_difference_in_changes_between_members_as_percent_of_their_mean_size": 15.6}, "HSE06 against r2SCAN": {"on_each_member's_sign": {"agree": 2, "disagree": 0}, "on_each_pair's_order": {"agree": 1, "disagree": 0}, "mean_difference": -0.085, "mean_absolute_difference_as_percent_of_the_mean_size": 2.9, "mean_absolute_difference_in_changes_between_members_as_percent_of_their_mean_size": 9.4}}}, {"quantity": "the change in the peak of the rigid traction, in per cent", "methods_and_checks": ["The work of separation is the energy to part the crystal at a cut, per unit area, and so is the sum of the two new faces' energies. The rigid one moves the two sides apart with no atom relaxed, and the traction is its slope with the opening. The relaxed work's change for each guest is the guest's energy on the new face less that in the crystal, which is the segregation energy in Rice and Wang's theory of embrittlement. A negative one weakens the crystal. The number of guests is fixed, as in a fast fracture, and every cell is neutral. r²SCAN relaxed a member in VASP 6.6.1 (a patched build), and any other functional is a single point on its structures, strained to its own lattice but for HSE06 and r²SCAN+rVV10. Values of this sort haven't been checked against measurements."], "members": [{"member": "AlN", "note": "The clean slab's relaxation reaches its held middle, whose bonds changed by up to 1.5% and whose forces reach 0.5 eV/Å. So a thicker slab may give a lower work.", "r2SCAN": -14.5, "PBEsol": -13.0, "r2SCAN+rVV10": -14.2}, {"member": "GaN", "r2SCAN": -51.5, "PBEsol": -54.9, "r2SCAN+rVV10": -50.3}], "agreement": {"margin": 1.0, "all methods": {"on_each_member's_sign": {"agree": 2, "disagree": 0}, "on_each_pair's_order": {"agree": 1, "disagree": 0}}, "PBEsol against r2SCAN": {"on_each_member's_sign": {"agree": 2, "disagree": 0}, "on_each_pair's_order": {"agree": 1, "disagree": 0}, "mean_difference": -0.95, "mean_absolute_difference_as_percent_of_the_mean_size": 7.4, "mean_absolute_difference_in_changes_between_members_as_percent_of_their_mean_size": 13.2}, "r2SCAN+rVV10 against r2SCAN": {"on_each_member's_sign": {"agree": 2, "disagree": 0}, "on_each_pair's_order": {"agree": 1, "disagree": 0}, "mean_difference": 0.75, "mean_absolute_difference_as_percent_of_the_mean_size": 2.3, "mean_absolute_difference_in_changes_between_members_as_percent_of_their_mean_size": 2.4}}}]}